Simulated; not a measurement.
{"series": "Adsorption of compounds of Hf on hydroxylated anatase TiO₂(001), with 4.7 terminal OH per nm²", "what_changes": "the ligands", "about": "These values are gathered from the members' own records, and the series may have further members that aren't given here. A pair of members is compared in the methods that have both. The methods disagree on it if two put it in opposite orders, each by more than any stated margin, and it's otherwise too close to tell if one is within that margin. Signs are counted likewise. A percentage is null where the mean size is within the margin. Agreement between methods doesn't show that they're right.", "quantities": [{"quantity": "adsorption energy, in eV", "methods_and_checks": ["Plane-wave PAW DFT, with one adsorbate in a periodic slab's cell. A learned potential proposed the poses, r²SCAN+rVV10 relaxed the best, and the other functionals took its lowest structure, which they relaxed again on metals and left as it was elsewhere, so another form may be lower in them. Each value is for the lowest structure found in which the adsorbate stays whole, counted from the clean slab and the free adsorbate, and is negative for binding. A member that reacted in every start, or in effect in its lowest structure, is missing. Reactions weren't searched for and no barrier was calculated, so a member with no remark on a lower product may be only metastable too. Members can also differ in their cell, as each one's coverage shows, and unlike surfaces in their slab's thickness and in how fully they're ended."], "members": [{"member": "HfF4", "note": "0.8 per nm²; Hf bonded to the surface's O at 2.14 Å; its class is unchecked against measurements", "r²SCAN+rVV10": -2.49, "rev-vdW-DF2": -1.62, "RPBE-D3": -0.75, "HSE06-D3": -2.06, "ωB97M-V": -2.58}, {"member": "HfCl4", "note": "0.8 per nm²; Hf bonded to the surface's O at 2.09 Å; its class is unchecked against measurements", "r²SCAN+rVV10": -1.84, "rev-vdW-DF2": -1.2, "RPBE-D3": -0.54, "HSE06-D3": -1.78, "ωB97M-V": -2.0}, {"member": "HfBr4", "note": "0.8 per nm²; Hf bonded to the surface's O at 2.08 Å, hydrogen-bonded; its class is unchecked against measurements", "r²SCAN+rVV10": -1.89, "rev-vdW-DF2": -1.26, "RPBE-D3": -0.73, "HSE06-D3": -1.97, "ωB97M-V": -2.05}, {"member": "HfI4", "note": "0.8 per nm²; Hf bonded to the surface's O at 2.06 Å; its class is unchecked against measurements", "r²SCAN+rVV10": -1.6, "rev-vdW-DF2": -1.04, "RPBE-D3": -0.78, "HSE06-D3": -1.88, "ωB97M-V": -1.82}, {"member": "Hf(OMe)4", "note": "0.8 per nm²; Hf bonded to the surface's O at 2.12 Å; counted from the monomer, though its vapour can be largely dimers; its class is unchecked against measurements", "r²SCAN+rVV10": -2.8, "rev-vdW-DF2": -2.03, "RPBE-D3": -1.55, "HSE06-D3": -2.53, "ωB97M-V": -2.85}, {"member": "HfCp2Cl2", "note": "0.8 per nm²; hydrogen-bonded; its class is unchecked against measurements", "r²SCAN+rVV10": -0.96, "rev-vdW-DF2": -0.84, "RPBE-D3": -1.0, "HSE06-D3": -1.21, "ωB97M-V": -1.04}, {"member": "HfCp2Me2", "note": "0.8 per nm²; no bond to the surface; its class is unchecked against measurements", "r²SCAN+rVV10": -0.82, "rev-vdW-DF2": -0.7, "RPBE-D3": -0.92, "HSE06-D3": -1.06, "ωB97M-V": -0.9}, {"member": "Hf(OEt)4", "note": "0.4 per nm²; Hf bonded to the surface's O at 2.13 Å; counted from the monomer, though its vapour can be largely dimers; its class is unchecked against measurements", "r²SCAN+rVV10": -3.01, "rev-vdW-DF2": -2.22, "RPBE-D3": -1.85, "HSE06-D3": -2.81, "ωB97M-V": -3.12}, {"member": "Hf(MeCp)2Me(OMe)", "note": "0.4 per nm²; hydrogen-bonded; its class is unchecked against measurements", "r²SCAN+rVV10": -1.21, "rev-vdW-DF2": -1.06, "RPBE-D3": -1.28, "HSE06-D3": -1.41, "ωB97M-V": -1.22}, {"member": "Hf(NMe2)4", "note": "0.8 per nm²; N bonded to the surface's Ti at 2.04 Å; the search also met a lower product of a reaction, at -2.61 eV in r²SCAN+rVV10; its class is unchecked against measurements", "r²SCAN+rVV10": -2.13, "rev-vdW-DF2": -1.41, "RPBE-D3": -1.47, "HSE06-D3": -1.93, "ωB97M-V": -2.27}, {"member": "HfCp(NMe2)3", "note": "0.8 per nm²; N bonded to the surface's Ti at 2.23 Å; the search also met a lower product of a reaction, at -1.87 eV in r²SCAN+rVV10; its class is unchecked against measurements", "r²SCAN+rVV10": -1.0, "rev-vdW-DF2": -0.63, "RPBE-D3": -0.84, "HSE06-D3": -1.12, "ωB97M-V": -1.09}, {"member": "Hf(OiPr)4", "note": "0.4 per nm²; O bonded to the surface's Ti at 2.00 Å; counted from the monomer, though its vapour can be largely dimers; its class is unchecked against measurements; its own record has a doubt", "r²SCAN+rVV10": -2.94, "rev-vdW-DF2": -2.04, "RPBE-D3": -1.67, "HSE06-D3": -2.62, "ωB97M-V": -3.2}, {"member": "Hf(OtBu)4", "note": "0.4 per nm²; hydrogen-bonded; the search also met a lower product of a reaction, at -1.72 eV in r²SCAN+rVV10; its class is unchecked against measurements", "r²SCAN+rVV10": -1.44, "rev-vdW-DF2": -1.17, "RPBE-D3": -1.44, "HSE06-D3": -1.52}, {"member": "Hf(NEt2)4", "note": "0.4 per nm²; no bond to the surface; the search also met a lower product of a reaction, at -2.16 eV in r²SCAN+rVV10; its class is unchecked against measurements; its own record has a doubt", "r²SCAN+rVV10": -1.05, "rev-vdW-DF2": -0.84, "RPBE-D3": -1.15, "HSE06-D3": -1.22}], "agreement": {"margin": 0.05, "all methods": {"on_each_member's_sign": {"agree": 14, "disagree": 0}, "on_each_pair's_order": {"agree": 52, "disagree": 28, "too_close_to_tell": 11}}, "rev-vdW-DF2 against r²SCAN+rVV10": {"on_each_member's_sign": {"agree": 14, "disagree": 0}, "on_each_pair's_order": {"agree": 82, "disagree": 2, "too_close_to_tell": 7}, "mean_difference": 0.509, "mean_absolute_difference_as_percent_of_the_mean_size": 28.3, "mean_absolute_difference_in_changes_between_members_as_percent_of_their_mean_size": 37.7}, "RPBE-D3 against r²SCAN+rVV10": {"on_each_member's_sign": {"agree": 14, "disagree": 0}, "on_each_pair's_order": {"agree": 57, "disagree": 27, "too_close_to_tell": 7}, "mean_difference": 0.658, "mean_absolute_difference_as_percent_of_the_mean_size": 39.0, "mean_absolute_difference_in_changes_between_members_as_percent_of_their_mean_size": 83.9}, "HSE06-D3 against r²SCAN+rVV10": {"on_each_member's_sign": {"agree": 14, "disagree": 0}, "on_each_pair's_order": {"agree": 84, "disagree": 1, "too_close_to_tell": 6}, "mean_difference": 0.00429, "mean_absolute_difference_as_percent_of_the_mean_size": 11.5, "mean_absolute_difference_in_changes_between_members_as_percent_of_their_mean_size": 30.6}, "ωB97M-V against r²SCAN+rVV10": {"on_each_member's_sign": {"agree": 12, "disagree": 0}, "on_each_pair's_order": {"agree": 63, "disagree": 1, "too_close_to_tell": 2}, "mean_difference": -0.121, "mean_absolute_difference_as_percent_of_the_mean_size": 6.4, "mean_absolute_difference_in_changes_between_members_as_percent_of_their_mean_size": 8.6}}}]}